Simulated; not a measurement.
{"material": "Ia-3 Tm₂O₃(110) on Fm-3m ZrO₂(110)", "family": "junctions of semiconductors and insulators", "design": {"substrate": "ZrO2 Fm-3m", "film": "Tm2O3", "fit": 1}, "method": "One abrupt interface between two stoichiometric slabs in vacuum, at 0 K, with the film strained to the substrate. Indices are on the axes of each space group's standard setting. Each crystal was relaxed beforehand in r²SCAN+rVV10 in VASP. The learned potential PET-MAD ranked its faces and endings, and with D3 chose the arrangement, and but for magnetic metals and some other magnets set the film's thinning and inner displacements and each slab's far face, which DFT holds as they are. r²SCAN+rVV10 in our DFT code (PAW, 480 eV, dipole correction) relaxed up to 6 Å on each side of the interface, and the same atoms of each slab alone, for up to three pairs of endings. The values are those of the pair with the highest work of separation less the cost of its two cuts, which is the potential's less what the bare slabs gain in DFT. Band edges are those of the unstrained bulk crystals in HSE06, plus any spin–orbit shift from r²SCAN in VASP, lined up by the atoms' potentials in each slab's middle, and followed to the interface along any field there.", "check_against_measurements": {"summary": "The valence offsets were compared with published measurements on 103 pairs, whatever face was measured, and the conduction offsets on 40, many of them derived from measured gaps. They were 0.91 and 0.93 eV off (root mean square). Half of the valence offsets were within 0.38 eV, but 19 missed by over 1 eV, and the worst by 3.9 eV. Sorted afterwards, those with a face that is said to be made neutral by a partly filled plane, or with a warning of a field, did no better than predicting no change, and those with a gap of over 6 eV were about 1.2 eV off. The work and the dipole are unchecked. About a fifth of the library was added after this comparison: most of its magnets, ordered alloys and semimetals, every crystal of over 24 atoms, and those with Pr, Nd or a noble gas.", "properties": {"valence offset": {"bar": "missed, with a mean error in a change of 0.92 eV, against a bar of 0.35 and 1.76 for predicting no change", "least_change_taken_as_resolved": "0.95 eV"}, "conduction offset": {"bar": "missed, with a mean error in a change of 0.70 eV, against a bar of 0.35 and 1.42 for predicting no change", "least_change_taken_as_resolved": "0.95 eV"}}}, "known_limit": "Where our DFT code holds a lanthanide's 4f shell in the core, it uses pslibrary's PAW files with an added f projector. That projector was set by agreement with VASP, so a repeat in VASP isn't wholly independent. Our DFT code often warns that a k-mesh, which is shifted off Γ, lacks the crystal's symmetry. For 107 bulk crystals with that warning, the HSE06 gaps were within 0.1 eV of VASP's. Its effect on the slabs is untested.", "warnings": ["The 4f electrons of Tm are held in the core, as for a trivalent atom, by pslibrary's PAW files with an added f projector that was set by agreement with VASP.", "Only those faces of Tm₂O₃ that have small cells were tried, so it may have one of lower energy.", "Nothing tests how far the two crystals would react in time, or whether this interface could be grown. Other faces, endings or oxygen contents can give very different values."], "substrate": {"formula": "ZrO2", "space_group": "Fm-3m", "lattice_lengths_A": [5.081, 5.081, 5.081], "face": "(110)", "cells_in_the_ending": 1, "outer_planes_before_relaxing": "ZrO₂, ZrO₂ at 1.8 Å", "on_the_relaxed_bare_face": "each element's outermost atom lies at a depth of 0.0 Å for O and 0.3 Å for Zr", "hse06_gap_eV": 5.0, "r2scan_rvv10_gap_without_spin_orbit_coupling_eV": 3.89, "spin_orbit_coupling_included": true, "bare_ionisation_energy_eV": 6.54, "bare_electron_affinity_eV": 1.54}, "film": {"formula": "Tm2O3", "space_group": "Ia-3", "lattice_lengths_A": [10.362, 10.362, 10.362], "face": "(110)", "cells_in_the_ending": 1, "outer_planes_before_relaxing": "TmO₃, Tm₃O₂ at 0.4 Å, O at 0.6 Å, Tm₃O₃ at 2.0 Å", "on_the_relaxed_bare_face": "each element's outermost atom lies at a depth of 0.0 Å for O and 0.2 Å for Tm", "note": "The lattice lengths are the unstrained crystal's, and the bare levels the strained film's.", "hse06_gap_eV": 5.64, "r2scan_rvv10_gap_without_spin_orbit_coupling_eV": 4.57, "spin_orbit_coupling_included": true, "bare_ionisation_energy_eV": 6.22, "bare_electron_affinity_eV": 0.57}, "fit": "1 cell of Tm₂O₃(110) on 4 of ZrO₂(110), with [1-11] along [1-1-1], in 73.0 Å² and 232 atoms; the film is strained by −1.9% and −1.9% in the plane and +2.2% along its normal", "values": {"valence_offset_eV": -0.4, "conduction_offset_eV": 0.25, "work_of_separation_J_per_m2": 3.36, "shortest_distance_across_A": 2.09, "interface_dipole_eV": -0.73, "alignment": "straddling (type I), with the lower conduction edge in ZrO₂ and the higher valence edge in ZrO₂"}, "standard_errors": {"work_of_separation_J_per_m2": 0.02, "valence_offset_eV": 0.01, "conduction_offset_eV": 0.01, "interface_dipole_eV": 0.09, "shortest_distance_across_A": 0.01}, "definitions": {"valence_offset_eV": "The film's valence edge less the substrate's.", "conduction_offset_eV": "The film's conduction edge less the substrate's.", "work_of_separation_J_per_m2": "The energy to part the interface into two relaxed slabs, with the film still strained.", "shortest_distance_across_A": "The shortest distance between an atom of the substrate and one of the film.", "interface_dipole_eV": "How far joining raises the film's levels against the substrate's, from where a common vacuum level puts them.", "standard_errors": "Rough allowances for tied endings, a field in a slab, charge in r²SCAN's bands or a semimetal's gap on the k-mesh. They aren't statistical, and leave out the method's own error."}, "search": ["the learned potential PET-MAD, with D3's dispersion, relaxed 32 placings of 2 pairs of endings, and has a work of separation of 3.29 J/m² for this one", "ZrO₂ ends, before relaxing and in one cell of its face, in ZrO₂, ZrO₂ at 1.8 Å", "Tm₂O₃ ends, before relaxing and in one cell of its face, in TmO₃, Tm₃O₂ at 0.4 Å, O at 0.6 Å, Tm₃O₃ at 2.0 Å", "the potential has no spin, and was given Y in place of Tm"], "other_endings": ["in the same DFT with Tm₂O₃ ending in Tm₃O₃, TmO₃ at 0.4 Å, TmO₃ at 1.9 Å, Tm₃O₂ at 2.2 Å, which ranks 0.03 J/m² behind: valence offset −0.39 eV, conduction offset +0.26 eV, dipole −0.91 eV and work of separation 3.32 J/m², with a bare ionisation energy of 6.02 eV for Tm₂O₃ and O–Zr nearest across (its joined cell's furthest atom, of O, moved 0.35 Å)", "another pair of endings ties with the first, in this ranking or in the potential's alone, so its values could have come first"], "bonding": "shortest distance across 2.09 Å (O–Zr, the film's atom first); contacts within 1.17 times their covalent radii and 0.7 Å of both atoms' shortest: O–Zr 8.2 per nm² at 2.09–2.33 Å, Tm–O 11.0 per nm² at 2.14–2.33 Å", "structure": {"cell_A": [[7.185, 5.081, 0.0], [-7.185, 5.081, 0.0], [0.0, 0.0, 50.4]], "symbols": "Zr O O Zr O O Zr O O Zr O O Zr O O Zr O O Zr O O Zr O O Zr O O Zr O O Zr O O Zr O O Zr O O Zr O O Zr O O Zr O O Zr O O Zr O O Zr O O Zr O O Zr O O Zr O O Zr O O Zr O O Zr O O Zr O O Zr O O Zr O O Zr O O Zr O O Zr O O Zr O O Zr O O Zr O O Zr O O Zr O O Zr O O Zr O O Zr O O Zr O O Zr O O Zr O O Zr O O Zr O O Tm O O O Tm Tm O O O Tm O Tm O O Tm Tm O O Tm O Tm O O O Tm Tm O O O Tm O Tm O O Tm Tm O O Tm O Tm O O O Tm Tm O O O Tm O Tm O O Tm Tm O O Tm O Tm O O O Tm Tm O O O Tm O Tm O O Tm Tm O O Tm O Tm O O O Tm Tm O O O Tm O Tm O O Tm Tm O O Tm O", "substrate_atoms": 132, "positions_from_the_learned_potential_A": [[-3.59, 5.08, 6.78], [-1.8, 6.31, 6.52], [5.39, 3.86, 6.52], [-1.79, 7.62, 8.17], [3.59, 3.8, 8.35], [-3.59, 6.35, 8.35], [-3.59, 5.08, 10.22], [-1.8, 6.35, 10.15], [5.39, 3.82, 10.15], [-1.8, 7.62, 11.93], [3.59, 3.81, 11.93], [-3.59, 6.35, 11.93], [-3.59, 5.08, 13.73], [-1.8, 6.35, 13.73], [-1.8, 8.89, 13.73], [-1.8, 7.62, 15.53], [3.59, 3.81, 15.53], [-3.59, 6.35, 15.53], [-3.59, 5.08, 17.32], [-1.8, 6.35, 17.32], [5.39, 3.81, 17.32], [-1.8, 7.62, 19.12], [3.59, 3.81, 19.12], [-3.59, 6.35, 19.12], [-3.57, 5.08, 20.91], [-1.76, 6.21, 20.92], [-1.92, 8.74, 20.95], [-1.84, 7.71, 22.78], [3.5, 4.01, 22.9], [-3.59, 6.52, 22.65], [-3.57, 5.03, 24.43], [-1.95, 6.25, 24.7], [-1.72, 8.81, 24.54], [0.0, 10.16, 6.78], [-5.39, 6.31, 6.52], [1.8, 3.86, 6.52], [1.8, 2.54, 8.17], [0.0, 3.8, 8.35], [0.0, 1.27, 8.35], [7.18, 5.08, 10.22], [1.8, 1.27, 10.15], [1.8, 3.82, 10.15], [1.8, 2.54, 11.93], [0.0, 3.81, 11.93], [0.0, 1.27, 11.93], [0.0, 0.0, 13.73], [1.8, 1.27, 13.73], [1.8, 3.81, 13.73], [1.8, 2.54, 15.53], [0.0, 3.81, 15.53], [0.0, 1.27, 15.53], [0.0, 0.0, 17.32], [1.8, 1.27, 17.32], [1.8, 3.81, 17.32], [1.8, 2.54, 19.12], [0.0, 3.81, 19.12], [0.0, 1.27, 19.12], [0.03, 10.12, 20.88], [-5.45, 6.22, 20.97], [1.89, 3.65, 20.93], [1.78, 2.59, 22.8], [0.06, 3.98, 22.62], [0.06, 1.46, 23.01], [-0.01, 10.08, 24.55], [-5.16, 6.24, 24.72], [1.52, 3.74, 24.71], [0.0, 5.08, 6.78], [1.8, 6.31, 6.52], [-5.39, 3.86, 6.52], [1.8, 7.62, 8.17], [0.0, 8.88, 8.35], [0.0, 6.35, 8.35], [-0.0, 5.08, 10.22], [1.8, 6.35, 10.15], [-5.39, 3.82, 10.15], [1.8, 7.62, 11.93], [-0.0, 8.89, 11.93], [0.0, 6.35, 11.93], [0.0, 5.08, 13.73], [1.8, 6.35, 13.73], [1.8, 8.89, 13.73], [1.8, 7.62, 15.53], [0.0, 8.89, 15.53], [0.0, 6.35, 15.53], [0.0, 5.08, 17.32], [1.8, 6.35, 17.32], [-5.39, 3.81, 17.32], [1.8, 7.62, 19.12], [0.0, 8.89, 19.12], [0.0, 6.35, 19.12], [-0.04, 5.04, 20.85], [1.68, 6.2, 20.91], [1.85, 8.76, 20.92], [1.83, 7.59, 22.69], [-0.07, 9.08, 22.65], [-0.06, 6.55, 22.88], [-0.0, 5.18, 24.43], [1.98, 6.22, 24.4], [1.72, 8.81, 24.37], [3.59, 5.08, 6.78], [5.39, 6.31, 6.52], [-1.8, 3.86, 6.52], [-1.79, 2.54, 8.17], [-3.59, 3.8, 8.35], [3.59, 6.35, 8.35], [3.59, 5.08, 10.22], [-1.8, 1.27, 10.15], [-1.8, 3.82, 10.15], [-1.8, 2.54, 11.93], [-3.59, 3.81, 11.93], [3.59, 6.35, 11.93], [3.59, 5.08, 13.73], [-1.8, 1.27, 13.73], [-1.8, 3.81, 13.73], [-1.8, 2.54, 15.53], [-3.59, 3.81, 15.53], [3.59, 6.35, 15.53], [3.59, 5.08, 17.32], [5.39, 6.35, 17.32], [-1.8, 3.81, 17.32], [-1.8, 2.54, 19.12], [-3.59, 3.81, 19.12], [3.59, 6.35, 19.12], [3.57, 5.08, 20.95], [5.52, 6.2, 20.96], [-1.83, 3.67, 20.9], [-1.77, 2.49, 22.72], [-3.49, 3.95, 22.75], [3.6, 6.64, 22.34], [3.57, 4.86, 24.81], [5.11, 6.21, 24.42], [-1.54, 3.72, 24.54], [-0.27, 4.88, 43.85], [5.56, 4.06, 43.88], [1.76, 8.39, 43.81], [-2.02, 6.14, 43.84], [-3.6, 4.6, 43.64], [3.62, 4.75, 43.57], [-5.07, 6.12, 43.44], [-1.67, 3.36, 43.51], [1.66, 3.95, 43.68], [-6.91, 4.92, 43.38], [3.58, 6.25, 42.07], [-1.62, 7.48, 42.18], [0.14, 5.96, 42.01], [-0.15, 1.41, 41.83], [1.77, 2.46, 41.87], [1.8, 7.53, 41.79], [3.73, 3.52, 41.76], [-3.73, 3.99, 41.52], [-1.97, 2.52, 41.47], [0.04, 8.84, 41.49], [3.39, 4.99, 40.08], [-5.19, 6.17, 40.01], [-1.91, 6.67, 40.02], [1.49, 3.8, 39.96], [-0.01, 5.4, 39.83], [0.01, 0.21, 39.85], [-1.49, 3.81, 39.71], [1.91, 6.62, 39.69], [5.18, 6.14, 39.66], [-3.39, 5.04, 39.58], [-0.04, 8.86, 38.21], [1.99, 2.53, 38.16], [3.75, 3.97, 38.13], [-3.75, 3.5, 37.97], [-1.8, 7.56, 37.89], [-1.8, 2.48, 37.89], [0.14, 1.47, 37.82], [-0.17, 6.07, 37.66], [1.6, 7.51, 37.63], [-3.56, 6.26, 37.57], [6.97, 5.02, 36.29], [-1.6, 3.89, 36.18], [1.67, 3.43, 36.17], [5.05, 6.23, 36.13], [3.58, 4.65, 36.02], [-3.61, 4.72, 36.02], [2.1, 6.23, 35.91], [-1.69, 8.5, 35.87], [1.57, 8.96, 35.87], [0.19, 5.03, 35.75], [-3.64, 6.26, 34.47], [-1.6, 2.44, 34.42], [0.16, 0.98, 34.39], [-0.16, 6.55, 34.21], [1.79, 7.56, 34.15], [1.79, 2.48, 34.15], [-3.45, 3.49, 34.09], [3.42, 3.98, 33.91], [-2.0, 7.6, 33.88], [0.04, 3.78, 33.83], [-3.79, 5.01, 32.55], [2.01, 6.16, 32.43], [-1.92, 1.54, 32.43], [1.48, 8.89, 32.39], [-0.0, 0.31, 32.28], [0.01, 5.32, 32.27], [-1.48, 8.89, 32.17], [1.91, 1.53, 32.13], [-2.01, 6.15, 32.12], [3.79, 5.03, 32.01], [-0.03, 3.81, 30.64], [2.0, 7.62, 30.58], [-3.44, 4.01, 30.57], [3.44, 3.51, 30.41], [-1.78, 2.49, 30.35], [-1.81, 7.56, 30.3], [0.14, 6.55, 30.25], [-0.16, 0.94, 30.12], [1.59, 2.43, 30.08], [3.63, 6.26, 30.01], [-0.19, 5.06, 28.62], [-1.63, 8.95, 28.54], [1.75, 8.41, 28.49], [-2.08, 6.26, 28.44], [-3.57, 4.65, 28.42], [3.58, 4.74, 28.41], [-5.1, 6.23, 28.31], [-1.64, 3.37, 28.28], [1.57, 3.87, 28.26], [-6.96, 4.95, 28.18], [3.56, 6.17, 26.68], [-1.61, 7.53, 26.56], [0.13, 5.93, 26.47], [-0.15, 1.28, 26.43], [1.73, 2.45, 26.51], [1.82, 7.56, 26.26], [3.65, 3.51, 26.41], [-3.64, 4.06, 26.28], [-1.96, 2.46, 26.26], [0.08, 8.86, 26.31]], "relaxed_positions_A": [[-3.59, 5.08, 6.78], [-1.8, 6.31, 6.52], [5.39, 3.86, 6.52], [-1.79, 7.62, 8.17], [3.59, 3.8, 8.35], [-3.59, 6.35, 8.35], [-3.59, 5.08, 10.22], [-1.8, 6.35, 10.15], [5.39, 3.82, 10.15], [-1.8, 7.62, 11.93], [3.59, 3.81, 11.93], [-3.59, 6.35, 11.93], [-3.59, 5.08, 13.73], [-1.8, 6.35, 13.73], [-1.8, 8.89, 13.73], [-1.8, 7.62, 15.53], [3.59, 3.81, 15.53], [-3.59, 6.35, 15.53], [-3.59, 5.08, 17.32], [-1.8, 6.35, 17.32], [5.39, 3.81, 17.32], [-1.8, 7.62, 19.12], [3.59, 3.81, 19.12], [-3.59, 6.35, 19.12], [-3.57, 5.08, 20.91], [-1.76, 6.21, 20.93], [-1.92, 8.73, 20.96], [-1.85, 7.71, 22.79], [3.5, 4.01, 22.91], [-3.6, 6.52, 22.67], [-3.57, 5.02, 24.45], [-1.94, 6.25, 24.73], [-1.73, 8.8, 24.57], [0.0, 10.16, 6.78], [-5.39, 6.31, 6.52], [1.8, 3.86, 6.52], [1.8, 2.54, 8.17], [0.0, 3.8, 8.35], [0.0, 1.27, 8.35], [7.18, 5.08, 10.22], [1.8, 1.27, 10.15], [1.8, 3.82, 10.15], [1.8, 2.54, 11.93], [0.0, 3.81, 11.93], [0.0, 1.27, 11.93], [0.0, 0.0, 13.73], [1.8, 1.27, 13.73], [1.8, 3.81, 13.73], [1.8, 2.54, 15.53], [0.0, 3.81, 15.53], [0.0, 1.27, 15.53], [0.0, 0.0, 17.32], [1.8, 1.27, 17.32], [1.8, 3.81, 17.32], [1.8, 2.54, 19.12], [0.0, 3.81, 19.12], [0.0, 1.27, 19.12], [0.03, 10.12, 20.89], [-5.43, 6.22, 20.96], [1.88, 3.64, 20.94], [1.79, 2.59, 22.8], [0.05, 3.99, 22.64], [0.07, 1.45, 22.98], [-0.02, 10.09, 24.56], [-5.17, 6.22, 24.76], [1.53, 3.74, 24.73], [0.0, 5.08, 6.78], [1.8, 6.31, 6.52], [-5.39, 3.86, 6.52], [1.8, 7.62, 8.17], [0.0, 8.88, 8.35], [0.0, 6.35, 8.35], [-0.0, 5.08, 10.22], [1.8, 6.35, 10.15], [-5.39, 3.82, 10.15], [1.8, 7.62, 11.93], [0.0, 8.89, 11.93], [0.0, 6.35, 11.93], [0.0, 5.08, 13.73], [1.8, 6.35, 13.73], [1.8, 8.89, 13.73], [1.8, 7.62, 15.53], [0.0, 8.89, 15.53], [0.0, 6.35, 15.53], [0.0, 5.08, 17.32], [1.8, 6.35, 17.32], [-5.39, 3.81, 17.32], [1.8, 7.62, 19.12], [0.0, 8.89, 19.12], [0.0, 6.35, 19.12], [-0.03, 5.03, 20.86], [1.69, 6.19, 20.91], [1.85, 8.76, 20.93], [1.82, 7.59, 22.7], [-0.08, 9.08, 22.67], [-0.07, 6.55, 22.89], [0.0, 5.19, 24.45], [1.97, 6.22, 24.42], [1.74, 8.81, 24.37], [3.59, 5.08, 6.78], [5.39, 6.31, 6.52], [-1.8, 3.86, 6.52], [-1.79, 2.54, 8.17], [-3.59, 3.8, 8.35], [3.59, 6.35, 8.35], [3.59, 5.08, 10.22], [-1.8, 1.27, 10.15], [-1.8, 3.82, 10.15], [-1.8, 2.54, 11.93], [-3.59, 3.81, 11.93], [3.59, 6.35, 11.93], [3.59, 5.08, 13.73], [-1.8, 1.27, 13.73], [-1.8, 3.81, 13.73], [-1.8, 2.54, 15.53], [-3.59, 3.81, 15.53], [3.59, 6.35, 15.53], [3.59, 5.08, 17.32], [5.39, 6.35, 17.32], [-1.8, 3.81, 17.32], [-1.8, 2.54, 19.12], [-3.59, 3.81, 19.12], [3.59, 6.35, 19.12], [3.58, 5.08, 20.96], [5.52, 6.2, 20.96], [-1.82, 3.66, 20.9], [-1.76, 2.5, 22.74], [-3.46, 3.96, 22.76], [3.6, 6.63, 22.37], [3.57, 4.85, 24.83], [5.14, 6.2, 24.43], [-1.53, 3.71, 24.59], [-0.27, 4.87, 43.6], [5.56, 4.04, 43.63], [1.76, 8.38, 43.56], [-2.02, 6.12, 43.59], [-3.6, 4.58, 43.39], [3.62, 4.74, 43.32], [-5.07, 6.1, 43.18], [-1.67, 3.35, 43.26], [1.66, 3.94, 43.42], [-6.91, 4.91, 43.13], [3.58, 6.23, 41.82], [-1.62, 7.47, 41.93], [0.14, 5.94, 41.76], [-0.16, 1.4, 41.58], [1.77, 2.45, 41.62], [1.8, 7.52, 41.53], [3.73, 3.51, 41.5], [-3.73, 3.98, 41.27], [-1.97, 2.51, 41.22], [0.04, 8.82, 41.23], [3.39, 4.98, 39.83], [-5.19, 6.16, 39.75], [-1.91, 6.66, 39.77], [1.49, 3.79, 39.7], [-0.01, 5.39, 39.57], [0.01, 0.2, 39.59], [-1.49, 3.79, 39.45], [1.91, 6.61, 39.43], [5.18, 6.13, 39.41], [-3.4, 5.03, 39.32], [-0.04, 8.85, 37.96], [1.99, 2.52, 37.9], [3.75, 3.96, 37.87], [-3.75, 3.49, 37.71], [-1.8, 7.55, 37.64], [-1.8, 2.47, 37.64], [0.14, 1.45, 37.57], [-0.17, 6.05, 37.41], [1.6, 7.5, 37.37], [-3.57, 6.25, 37.32], [6.97, 5.0, 36.03], [-1.6, 3.88, 35.93], [1.67, 3.42, 35.92], [5.05, 6.22, 35.88], [3.58, 4.64, 35.76], [-3.61, 4.71, 35.77], [2.1, 6.22, 35.66], [-1.69, 8.49, 35.62], [1.57, 8.95, 35.61], [0.19, 5.02, 35.5], [-3.65, 6.24, 34.22], [-1.6, 2.43, 34.16], [0.16, 0.97, 34.14], [-0.16, 6.53, 33.96], [1.79, 7.55, 33.9], [1.79, 2.47, 33.89], [-3.45, 3.48, 33.83], [3.42, 3.97, 33.65], [-2.0, 7.59, 33.63], [0.03, 3.77, 33.57], [-3.8, 5.0, 32.29], [2.01, 6.15, 32.18], [-1.92, 1.53, 32.18], [1.47, 8.88, 32.14], [-0.0, 0.3, 32.03], [0.0, 5.31, 32.02], [-1.48, 8.88, 31.92], [1.91, 1.52, 31.87], [-2.01, 6.14, 31.86], [3.79, 5.02, 31.76], [-0.06, 3.8, 30.47], [2.01, 7.58, 30.41], [-3.43, 3.95, 30.41], [3.43, 3.48, 30.24], [-1.79, 2.48, 30.18], [-1.8, 7.55, 30.14], [0.15, 6.55, 30.07], [-0.16, 0.99, 29.95], [1.56, 2.45, 29.92], [3.65, 6.24, 29.83], [-0.22, 5.05, 28.51], [-1.61, 8.97, 28.44], [1.76, 8.45, 28.41], [-2.09, 6.25, 28.33], [-3.57, 4.66, 28.33], [3.57, 4.69, 28.31], [-5.09, 6.22, 28.24], [-1.66, 3.41, 28.17], [1.55, 3.89, 28.15], [-6.94, 4.94, 28.1], [3.55, 6.15, 26.65], [-1.59, 7.56, 26.53], [0.14, 6.0, 26.48], [-0.16, 1.3, 26.44], [1.71, 2.44, 26.48], [1.83, 7.57, 26.24], [3.64, 3.45, 26.4], [-3.64, 3.99, 26.27], [-1.98, 2.43, 26.24], [0.1, 8.86, 26.29]], "largest_force_eV_per_A": 0.043}, "run_times": ["structure search with the learned potential PET-MAD and D3 (232 atoms): 649 s on 16 vCPUs (AMD EPYC).", "r²SCAN+rVV10 potentials and edges of a bulk crystal in our DFT code, 2 runs (3 to 40 atoms): 3 to 13 s each on 16 vCPUs (AMD EPYC).", "HSE06 band edges of a bulk crystal in our DFT code (3 atoms): 7 s on 16 vCPUs (Intel Xeon).", "HSE06 band edges of a bulk crystal in our DFT code (40 atoms): 82 s on 60 vCPUs (AMD EPYC).", "r²SCAN+rVV10 relaxation of a slab in our DFT code, 5 runs (100 to 232 atoms): 139 to 833 s each on 16 vCPUs (Intel Xeon).", "r²SCAN+rVV10 single point of a slab in our DFT code, 2 runs (232 atoms): 363 to 564 s each on 60 vCPUs (Intel Xeon).", "r²SCAN+rVV10 single point of a slab in our DFT code, 3 runs (100 to 132 atoms): 108 to 194 s each on 16 vCPUs (Intel Xeon)."]}